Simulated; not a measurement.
{"formula": "La5Mg2Ru3", "space_group": "I2_13", "property": "plasma frequency and Fermi velocity", "method": {"name": "r²SCAN", "program": "The DFT code and BoltzTraP2 26.3.1", "known_error": "In our tests on 28 metals, its plasma frequencies missed the measured ones by 13% in the median and were mostly too high, most of all in the magnets Fe and FeSn, at 1.7 and 2.6 times the measured."}, "notes": ["BoltzTraP2 interpolated the bands from 159 irreducible k-points. The sums over the Fermi surface are at 300 K, without spin–orbit coupling. The plasma frequency is Drude's, unscreened. All electrons are taken to have one mean free path λ, which isn't calculated. Correlations that make electrons heavier are left out."], "values": {"plasma_frequency_eV": 1.41, "rms_fermi_velocity_1e5_m_per_s": 2.2, "resistivity_times_mean_free_path_1e-16_ohm_m2": 60.4}, "structure": {"cell": {"a": 10.067}, "sites": [["La", "8a", 0.1042, 0.1042, 0.1042], ["La", "12b", 0.4306, 0, 0.25], ["Mg", "8a", 0.2962, 0.2962, 0.2962], ["Ru", "12b", 0.8828, 0, 0.25]], "relaxed_in": "r²SCAN", "starting_structure": "a guess, made by putting other elements into another crystal's structure, and relaxing or resizing it with learned potentials"}, "ground_state": {"method": "r²SCAN", "program": "dft", "energy_above_hull_meV_per_atom": 0, "magnetic_order": "none"}, "notes_on_the_results": {"notes": ["On their own k-mesh, these sums have 0.40 states per eV and atom at the Fermi level."]}, "run_times": {"this_property": ["r²SCAN single point with band energies, 7 runs (20 atoms, 5×5×5 k-mesh): from 26 s (bands at 18 k-points) to 3.4 min (bands at 320 k-points) on 16 vCPUs (Intel Xeon), summing to 13 min.", "BoltzTraP2, band interpolation and Boltzmann transport, 4 runs (20 atoms, 11 bands): from 3 s (35 irreducible k-points) to 4 s (76 irreducible k-points) on 4 vCPUs (AMD EPYC), summing to 14 s.", "Together these used 3.6 vCPU-hours."]}}